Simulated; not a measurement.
{"material": "amorphous Ge₃₀Si₁₆S₅₄", "family": "chalcogenide glasses", "design": {"Ge": 30, "As": 0, "Sb": 0, "Si": 16, "Ga": 0, "chalcogens": {"S": 100}}, "nominal_atomic_percent": {"Ge": 30, "Si": 16, "S": 54.0}, "method": "One small cell of this glass, which a learned potential quenched from the melt. r²SCAN-D3 in the DFT code relaxed the atoms without spin, in a cell whose volume the potential had set, and HSE06 was run on the result. A gap lies between a cell's highest filled and lowest empty levels at Γ. The gap without tail states leaves about four orbitals per hundred atoms out of each band. The formation energy is from the elements' crystals, with no correction. The quench is many orders of magnitude faster than any real melt's, and the glass has no hydrogen or pores, so a deposited film may be denser or lighter. This composition may crystallise or unmix when it is really melted. In tests r²SCAN-D3 lowered the potential's resting cells by 20 to 75 meV/atom, so the potential's structures are approximate.", "check_against_measurements": "None of these values has been checked against measurements.", "atoms_in_the_cell": {"Ge": 24, "S": 43, "Si": 13}, "shows_crystalline_order": false, "formation_energy_ev_per_atom": -0.359, "r2scan_gap_ev": 0.807, "r2scan_gap_without_tail_states_ev": 1.881, "hse06_gap_ev": 1.133, "hse06_gap_without_tail_states_ev": 2.33, "relaxation": {"converged": true, "steps": 25, "energy_change_ev": -2.116, "largest_force_left_ev_per_angstrom": 0.044}, "structure_from_the_learned_potential": {"cubic_cell_side_angstrom": 12.964, "positions_angstrom": {"Ge": [[4.684, 3.954, 4.328], [12.059, 5.664, 3.868], [4.885, 0.656, 6.927], [9.275, 11.912, 6.018], [3.9, 2.914, 12.619], [1.615, 3.387, 5.703], [0.806, 11.128, 5.982], [0.416, 5.65, 5.969], [10.747, 10.196, 7.327], [8.062, 3.489, 5.366], [2.618, 2.793, 10.42], [3.256, 3.501, 2.277], [9.811, 0.523, 1.805], [10.15, 11.862, 3.691], [7.76, 11.858, 9.851], [6.953, 7.095, 10.352], [8.579, 1.336, 6.568], [3.945, 3.041, 6.543], [5.928, 4.62, 10.317], [1.98, 0.5, 9.69], [3.935, 4.091, 8.788], [9.949, 4.258, 3.886], [9.972, 3.015, 1.725], [5.47, 12.355, 11.06]], "S": [[5.008, 6.194, 4.417], [6.572, 2.846, 3.835], [8.144, 7.505, 5.155], [8.957, 8.987, 8.315], [8.367, 3.599, 0.18], [5.961, 10.356, 0.705], [11.288, 8.402, 5.874], [11.542, 4.904, 7.154], [12.426, 6.928, 9.594], [4.951, 9.808, 3.995], [4.136, 12.756, 9.115], [11.673, 12.302, 9.944], [8.932, 10.718, 11.529], [1.842, 9.146, 5.324], [11.128, 2.356, 4.653], [4.428, 7.568, 1.168], [1.946, 7.153, 11.61], [1.249, 9.899, 9.379], [11.334, 12.632, 0.363], [2.483, 12.319, 4.843], [12.403, 9.609, 12.078], [4.651, 5.012, 12.154], [9.07, 1.075, 10.907], [7.578, 7.341, 12.589], [12.24, 7.644, 2.695], [5.896, 1.764, 11.506], [12.016, 3.537, 0.82], [2.508, 10.379, 1.951], [7.251, 10.877, 5.964], [0.68, 3.939, 10.65], [2.673, 5.965, 8.465], [1.659, 12.392, 11.731], [5.171, 8.547, 10.741], [6.843, 1.28, 7.995], [5.786, 8.015, 7.272], [7.677, 0.22, 1.08], [1.958, 5.296, 1.674], [7.036, 4.761, 6.99], [9.537, 9.779, 3.039], [10.204, 1.974, 8.014], [1.335, 2.525, 3.399], [0.481, 1.942, 7.032], [12.386, 11.075, 3.809]], "Si": [[5.793, 8.437, 12.744], [0.503, 8.403, 10.699], [11.56, 2.847, 6.671], [10.258, 12.337, 11.551], [4.452, 9.524, 1.957], [0.263, 11.114, 10.821], [0.315, 4.197, 2.402], [6.451, 6.486, 5.922], [11.371, 9.139, 3.908], [1.262, 5.865, 10.054], [2.915, 10.423, 4.057], [7.638, 8.923, 6.689], [7.78, 1.672, 12.54]]}}, "structure_relaxed_by_dft": {"cubic_cell_side_angstrom": 12.964, "positions_angstrom": {"Ge": [[4.819, 3.727, 4.369], [12.087, 5.581, 3.97], [5.047, 0.298, 6.838], [9.511, 11.717, 6.188], [3.972, 3.248, 12.632], [1.669, 3.38, 5.828], [0.389, 10.905, 5.593], [0.484, 5.742, 6.107], [11.466, 10.362, 7.322], [8.035, 3.136, 5.29], [2.691, 2.844, 10.446], [3.331, 3.569, 2.269], [9.765, 0.486, 1.845], [9.932, 11.734, 3.701], [7.365, 12.585, 10.158], [6.732, 7.402, 10.127], [8.761, 1.126, 6.668], [3.986, 2.829, 6.601], [6.147, 4.813, 10.315], [1.978, 0.565, 9.679], [4.079, 4.181, 8.809], [10.078, 4.033, 4.116], [10.072, 2.978, 1.866], [4.948, 11.869, 11.004]], "S": [[5.385, 5.895, 4.065], [6.564, 2.405, 3.776], [8.342, 7.262, 5.341], [8.558, 8.065, 8.875], [8.449, 3.739, 0.451], [6.038, 10.664, 0.804], [11.18, 8.542, 5.844], [11.605, 4.807, 7.219], [12.466, 7.026, 9.495], [4.87, 9.898, 4.055], [4.046, 12.545, 8.928], [11.887, 12.702, 9.978], [8.949, 10.998, 10.655], [1.57, 9.059, 5.02], [11.276, 2.182, 4.759], [4.457, 7.899, 1.013], [1.992, 7.328, 11.538], [1.223, 10.092, 9.305], [11.119, 12.517, 0.288], [2.189, 12.255, 5.132], [12.436, 9.737, 12.015], [4.823, 5.264, 12.179], [8.89, 1.319, 10.983], [7.598, 7.75, 12.26], [11.647, 7.346, 2.578], [5.786, 1.926, 11.769], [12.05, 3.351, 0.823], [2.551, 10.735, 1.962], [7.545, 10.573, 6.5], [0.785, 4.014, 10.73], [2.668, 5.934, 8.405], [1.865, 12.446, 11.803], [5.163, 9.341, 10.647], [7.001, 0.987, 8.143], [5.647, 7.71, 7.079], [7.645, 0.316, 1.161], [1.977, 5.306, 1.666], [7.017, 4.439, 6.857], [9.208, 9.723, 2.955], [10.219, 1.99, 8.125], [1.48, 2.532, 3.336], [0.596, 1.835, 7.082], [12.133, 10.92, 3.461]], "Si": [[5.851, 8.847, 12.642], [0.523, 8.525, 10.601], [11.682, 2.768, 6.796], [10.238, 12.532, 11.337], [4.462, 9.797, 1.956], [0.365, 11.303, 10.858], [0.312, 4.16, 2.388], [6.54, 6.244, 5.787], [11.05, 8.996, 3.766], [1.305, 5.949, 10.04], [2.824, 10.5, 4.082], [7.668, 8.475, 6.99], [7.658, 1.91, 12.758]]}}, "run_times": ["a learned potential's quench at 0.5 K/ps in LAMMPS, 4 melts to a run, 4 runs (400 atoms): 4,733 to 9,645 s each on 4 vCPUs (AMD EPYC, Intel Xeon).", "a learned potential's quench of 6 small cells in LAMMPS (80 atoms): 290 s on 4 vCPUs (AMD EPYC).", "r²SCAN-D3 relaxation, 6 runs (79 to 81 atoms): 54 to 207 s each on 16 vCPUs (AMD EPYC).", "r²SCAN-D3 single point, 6 runs (79 to 81 atoms): 11 to 12 s each on 16 vCPUs (AMD EPYC).", "HSE06 single point, 6 runs (79 to 81 atoms): 18 to 25 s each on 16 vCPUs (AMD EPYC)."]}